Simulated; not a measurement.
{"series": "Adsorption of the chlorosilanes on hydroxylated tetragonal SrTiO₃(001), SrO-ended, with 3.3 OH that bridge two Sr and 3.3 lattice OH per nm²", "what_changes": "the number of Cl", "about": "These values are gathered from the members' own records, and the series may have further members that aren't given here. A pair of members is compared in the methods that have both. The methods disagree on it if two put it in opposite orders, each by more than any stated margin, and it's otherwise too close to tell if one is within that margin. Signs are counted likewise. A percentage is null where the mean size is within the margin. Agreement between methods doesn't show that they're right.", "quantities": [{"quantity": "adsorption energy, in eV", "methods_and_checks": ["Plane-wave PAW DFT, with one adsorbate in a periodic slab's cell. A learned potential proposed the poses, r²SCAN+rVV10 relaxed the best, and the other functionals took its lowest structure, which they relaxed again on metals and left as it was elsewhere, so another form may be lower in them. Each value is for the lowest structure found in which the adsorbate stays whole, counted from the clean slab and the free adsorbate, and is negative for binding. A member that reacted in every start, or in effect in its lowest structure, is missing. Reactions weren't searched for and no barrier was calculated, so a member with no remark on a lower product may be only metastable too. Members can also differ in their cell, as each one's coverage shows, and unlike surfaces in their slab's thickness and in how fully they're ended."], "members": [{"member": "SiH4", "note": "0.8 per nm²; Si bonded to the surface's O at 1.80 Å; counted from a metastable form of the clean slab; its class is unchecked against measurements", "r²SCAN+rVV10": -1.25, "rev-vdW-DF2": -0.9, "RPBE-D3": -0.79, "HSE06-D3": -1.4, "ωB97M-V": -1.21}, {"member": "SiH2Cl2", "note": "0.8 per nm²; Cl bonded to the surface's Sr at 2.90 Å, with 1 Si–Cl bond much stretched, with 1 Sr–O bond of the slab opened; counted from a metastable form of the clean slab; the search also met a lower product of a reaction, at -2.70 eV in r²SCAN+rVV10; its class is unchecked against measurements; its own record has a doubt", "r²SCAN+rVV10": -2.62, "rev-vdW-DF2": -2.19, "RPBE-D3": -1.97, "HSE06-D3": -2.81, "ωB97M-V": -2.65}, {"member": "SiCl4", "note": "0.8 per nm²; Si bonded to the surface's O at 1.69 Å, with 1 Ti–O bond of the slab opened; counted from a metastable form of the clean slab; the search also met a lower product of a reaction, at -3.23 eV in r²SCAN+rVV10; its class is unchecked against measurements", "r²SCAN+rVV10": -2.94, "rev-vdW-DF2": -2.56, "RPBE-D3": -2.25, "HSE06-D3": -3.17, "ωB97M-V": -3.02}], "agreement": {"margin": 0.05, "all methods": {"on_each_member's_sign": {"agree": 3, "disagree": 0}, "on_each_pair's_order": {"agree": 3, "disagree": 0}}, "rev-vdW-DF2 against r²SCAN+rVV10": {"on_each_member's_sign": {"agree": 3, "disagree": 0}, "on_each_pair's_order": {"agree": 3, "disagree": 0}, "mean_difference": 0.387, "mean_absolute_difference_as_percent_of_the_mean_size": 17.0, "mean_absolute_difference_in_changes_between_members_as_percent_of_their_mean_size": 4.7}, "RPBE-D3 against r²SCAN+rVV10": {"on_each_member's_sign": {"agree": 3, "disagree": 0}, "on_each_pair's_order": {"agree": 3, "disagree": 0}, "mean_difference": 0.6, "mean_absolute_difference_as_percent_of_the_mean_size": 26.4, "mean_absolute_difference_in_changes_between_members_as_percent_of_their_mean_size": 13.6}, "HSE06-D3 against r²SCAN+rVV10": {"on_each_member's_sign": {"agree": 3, "disagree": 0}, "on_each_pair's_order": {"agree": 3, "disagree": 0}, "mean_difference": -0.19, "mean_absolute_difference_as_percent_of_the_mean_size": 8.4, "mean_absolute_difference_in_changes_between_members_as_percent_of_their_mean_size": 4.7}, "ωB97M-V against r²SCAN+rVV10": {"on_each_member's_sign": {"agree": 3, "disagree": 0}, "on_each_pair's_order": {"agree": 3, "disagree": 0}, "mean_difference": -0.0233, "mean_absolute_difference_as_percent_of_the_mean_size": 2.2, "mean_absolute_difference_in_changes_between_members_as_percent_of_their_mean_size": 7.1}}}]}